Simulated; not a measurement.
{"material": "amorphous Si₆₃Y₂₄La₁₃ oxynitride with 38% N", "family": "silicate, aluminate and oxynitride glasses", "design": {"Al": 0, "Mg": 0, "Sr": 0, "La": 13, "Y": 24, "Sc": 0, "Ta": 0, "Ti": 0, "nitrogen": 38}, "nominal_atomic_percent": {"Si": 24.95, "Y": 9.5, "La": 5.15, "O": 37.45, "N": 22.95}, "method": "One small cell of this glass, which a learned potential quenched from the melt. r²SCAN in the DFT code relaxed the atoms without spin, in a cell whose volume the potential had set, and HSE06 was run on the result. A gap lies between a cell's highest filled and lowest empty levels at Γ, so tail and defect states count. The formation energy is from the elements' crystals and O₂ and N₂ molecules, with no correction. The quench is many orders of magnitude faster than any real melt's, and the glass has no hydrogen or pores, so a deposited film may be denser or lighter. This composition may crystallise, unmix or lose nitrogen when it is really melted.", "check_against_measurements": "None of these values has been checked against measurements.", "atoms_in_the_cell": {"La": 4, "N": 19, "O": 30, "Si": 21, "Y": 7}, "shows_crystalline_order": false, "formation_energy_ev_per_atom": -2.438, "r2scan_gap_ev": 2.994, "hse06_gap_ev": 3.904, "relaxation": {"converged": true, "steps": 10, "energy_change_ev": -0.144, "largest_force_left_ev_per_angstrom": 0.031}, "structure_from_the_learned_potential": {"cubic_cell_side_angstrom": 10.238, "positions_angstrom": {"La": [[6.424, 1.645, 7.924], [1.528, 9.049, 0.277], [8.407, 8.133, 9.158], [6.81, 5.665, 5.786]], "N": [[5.293, 2.877, 2.128], [8.896, 1.513, 8.463], [0.318, 1.352, 6.021], [1.442, 0.326, 3.556], [7.758, 2.227, 0.723], [3.068, 1.702, 4.797], [3.635, 4.569, 1.153], [0.613, 4.861, 7.815], [9.077, 9.326, 7.15], [5.453, 3.105, 5.035], [8.604, 4.867, 9.553], [3.797, 0.724, 8.175], [0.886, 4.855, 0.502], [10.113, 8.327, 4.655], [6.345, 4.646, 0.292], [3.492, 4.19, 3.884], [3.115, 4.09, 6.584], [5.937, 0.205, 1.912], [7.035, 10.149, 9.616]], "O": [[2.911, 5.409, 8.94], [5.952, 5.332, 3.416], [0.135, 7.044, 9.506], [9.175, 4.407, 5.5], [0.505, 8.36, 2.35], [7.615, 1.769, 5.883], [5.746, 0.264, 4.758], [4.926, 8.459, 0.071], [8.939, 0.155, 3.352], [7.544, 7.902, 5.264], [7.05, 8.087, 1.307], [4.796, 6.743, 6.435], [4.719, 2.615, 9.702], [9.549, 10.043, 0.314], [6.609, 4.114, 7.748], [0.585, 3.266, 2.81], [1.102, 0.128, 8.253], [2.843, 7.01, 0.734], [2.707, 8.447, 8.297], [2.216, 2.907, 8.92], [7.286, 2.085, 3.425], [1.041, 6.108, 5.371], [2.721, 1.161, 0.576], [5.1, 8.042, 3.397], [2.459, 7.602, 3.885], [0.414, 5.908, 2.972], [9.131, 6.672, 6.752], [6.627, 6.591, 8.518], [8.74, 4.483, 1.971], [2.45, 9.75, 6.012]], "Si": [[6.997, 5.077, 8.961], [10.149, 5.403, 6.336], [6.426, 1.718, 4.817], [10.219, 5.42, 9.354], [8.474, 0.885, 9.966], [4.946, 3.709, 0.667], [0.864, 7.211, 3.813], [2.209, 4.208, 7.954], [6.168, 9.377, 0.618], [3.665, 3.165, 5.313], [6.58, 1.733, 1.947], [0.077, 9.558, 3.425], [7.951, 3.958, 0.662], [1.678, 0.837, 5.205], [2.592, 9.928, 7.659], [9.892, 0.585, 7.437], [9.018, 8.189, 5.948], [3.289, 1.761, 9.391], [2.5, 5.47, 0.357], [0.144, 4.64, 2.051], [5.129, 3.94, 3.495]], "Y": [[2.552, 2.394, 2.521], [7.088, 9.049, 3.429], [4.368, 7.174, 8.516], [3.745, 9.54, 4.083], [9.342, 2.404, 4.463], [5.033, 6.747, 1.753], [3.238, 6.027, 5.189]]}}, "structure_relaxed_by_dft": {"cubic_cell_side_angstrom": 10.238, "positions_angstrom": {"La": [[6.441, 1.639, 7.962], [1.502, 9.05, 0.249], [8.39, 8.109, 9.152], [6.784, 5.7, 5.822]], "N": [[5.316, 2.894, 2.133], [8.934, 1.561, 8.492], [0.321, 1.342, 6.013], [1.436, 0.312, 3.542], [7.77, 2.211, 0.743], [3.066, 1.698, 4.754], [3.657, 4.59, 1.159], [0.617, 4.853, 7.813], [9.077, 9.353, 7.176], [5.434, 3.11, 5.03], [8.611, 4.864, 9.542], [3.806, 0.735, 8.146], [0.904, 4.865, 0.503], [10.077, 8.334, 4.649], [6.36, 4.622, 0.286], [3.479, 4.191, 3.878], [3.071, 4.06, 6.552], [5.914, 0.21, 1.91], [7.077, 10.14, 9.63]], "O": [[2.924, 5.37, 8.921], [5.946, 5.35, 3.444], [0.15, 7.041, 9.487], [9.182, 4.409, 5.504], [0.5, 8.357, 2.352], [7.617, 1.758, 5.894], [5.722, 0.273, 4.783], [4.95, 8.464, 0.06], [8.937, 0.156, 3.335], [7.524, 7.935, 5.319], [7.033, 8.103, 1.354], [4.766, 6.729, 6.449], [4.722, 2.6, 9.715], [9.586, 10.037, 0.308], [6.594, 4.113, 7.735], [0.587, 3.281, 2.823], [1.108, 0.141, 8.261], [2.9, 7.012, 0.649], [2.712, 8.451, 8.257], [2.209, 2.874, 8.923], [7.274, 2.041, 3.446], [1.02, 6.125, 5.37], [2.742, 1.131, 0.574], [5.088, 8.037, 3.413], [2.451, 7.598, 3.87], [0.424, 5.92, 2.966], [9.123, 6.675, 6.757], [6.604, 6.58, 8.532], [8.755, 4.491, 1.946], [2.427, 9.766, 6.004]], "Si": [[6.999, 5.066, 8.954], [10.147, 5.411, 6.336], [6.415, 1.73, 4.836], [10.231, 5.415, 9.347], [8.511, 0.887, 9.966], [4.949, 3.701, 0.669], [0.851, 7.231, 3.811], [2.205, 4.162, 7.941], [6.177, 9.388, 0.622], [3.658, 3.155, 5.294], [6.583, 1.731, 1.958], [0.061, 9.553, 3.413], [7.964, 3.944, 0.644], [1.675, 0.834, 5.173], [2.585, 9.941, 7.643], [9.9, 0.613, 7.454], [9.015, 8.211, 5.976], [3.299, 1.74, 9.39], [2.527, 5.462, 0.333], [0.152, 4.649, 2.056], [5.119, 3.96, 3.499]], "Y": [[2.549, 2.387, 2.524], [7.083, 9.064, 3.455], [4.334, 7.165, 8.542], [3.757, 9.546, 4.092], [9.337, 2.392, 4.483], [5.07, 6.772, 1.746], [3.204, 6.005, 5.188]]}}, "run_times": ["a learned potential's quench at 7 K/ps in LAMMPS, 4 melts to a run, 4 runs (399 atoms): 3,018 to 4,270 s each on 4 vCPUs (AMD EPYC).", "a learned potential's quench of 6 small cells in LAMMPS (78 atoms): 240 s on 4 vCPUs (AMD EPYC).", "r²SCAN relaxation, 6 runs (78 to 81 atoms): 42 to 79 s each on 16 vCPUs (Intel Xeon).", "r²SCAN single point, 6 runs (78 to 81 atoms): 8 to 19 s each on 16 vCPUs (Intel Xeon).", "HSE06 single point, 6 runs (78 to 81 atoms): 20 to 37 s each on 16 vCPUs (Intel Xeon)."]}